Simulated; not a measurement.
{"series": "Adsorption of the compounds MMe3 on fluorinated α-Al₂O₃(0001), with 15.3 bridging F per nm², beyond DFT", "what_changes": "the central atom M", "about": "These values are gathered from the members' own records, and the series may have further members that aren't given here. A pair of members is compared in the methods that have both. The methods disagree on it if two put it in opposite orders, each by more than any stated margin, and it's otherwise too close to tell if one is within that margin. Signs are counted likewise. A percentage is null where the mean size is within the margin. Agreement between methods doesn't show that they're right.", "quantities": [{"quantity": "adsorption energy, in eV", "methods_and_checks": ["Plane-wave PAW DFT, with one adsorbate in a periodic slab's cell. A learned potential proposed the poses, r²SCAN+rVV10 relaxed the best, and the other functionals took its lowest structure, which they relaxed again on metals and left as it was elsewhere, so another form may be lower in them. Each value is for the lowest structure found in which the adsorbate stays whole, counted from the clean slab and the free adsorbate, and is negative for binding. A member that reacted in every start, or in effect in its lowest structure, is missing. Reactions weren't searched for and no barrier was calculated, so a member with no remark on a lower product may be only metastable too. Members can also differ in their cell, as each one's coverage shows, and unlike surfaces in their slab's thickness and in how fully they're ended. The methods beyond DFT are single points on r²SCAN+rVV10's structures. The RPA takes the whole slab and PBEsol's orbitals, and rSE adds renormalised single excitations. A CCSD(T)-corrected value is RPA+rSE's on the slab, or failing that r²SCAN+rVV10's, plus CCSD(T)'s difference from it on a capped cluster."], "members": [{"member": "AlMe3", "note": "0.7 per nm²; no bond to the surface; counted from the monomer, though its vapour can be largely dimers; in r²SCAN+rVV10 its class is unchecked against measurements; in RPA+rSE its class is unchecked against measurements", "RPA+rSE": -0.33, "RPA": -0.23, "r²SCAN+rVV10": -0.4, "rev-vdW-DF2": -0.34, "RPBE-D3": -0.38, "HSE06-D3": -0.48, "ωB97M-V": -0.43}, {"member": "GaMe3", "note": "0.7 per nm²; no bond to the surface; in r²SCAN+rVV10 its class is unchecked against measurements; in RPA+rSE its class is unchecked against measurements", "RPA+rSE": -0.33, "RPA": -0.24, "r²SCAN+rVV10": -0.4, "rev-vdW-DF2": -0.33, "RPBE-D3": -0.4, "HSE06-D3": -0.49, "ωB97M-V": -0.42}, {"member": "InMe3", "note": "0.7 per nm²; no bond to the surface; in r²SCAN+rVV10 its class is unchecked against measurements; in RPA+rSE its class is unchecked against measurements", "RPA+rSE": -0.37, "RPA": -0.28, "r²SCAN+rVV10": -0.45, "rev-vdW-DF2": -0.37, "RPBE-D3": -0.48, "HSE06-D3": -0.57, "ωB97M-V": -0.47}], "agreement": {"margin": 0.05, "all methods": {"on_each_member's_sign": {"agree": 3, "disagree": 0}, "on_each_pair's_order": {"agree": 0, "disagree": 0, "too_close_to_tell": 3}}, "RPA against RPA+rSE": {"on_each_member's_sign": {"agree": 3, "disagree": 0}, "on_each_pair's_order": {"agree": 0, "disagree": 0, "too_close_to_tell": 3}, "mean_difference": 0.0933, "mean_absolute_difference_as_percent_of_the_mean_size": 27.2, "mean_absolute_difference_in_changes_between_members_as_percent_of_their_mean_size": null}, "r²SCAN+rVV10 against RPA+rSE": {"on_each_member's_sign": {"agree": 3, "disagree": 0}, "on_each_pair's_order": {"agree": 0, "disagree": 0, "too_close_to_tell": 3}, "mean_difference": -0.0733, "mean_absolute_difference_as_percent_of_the_mean_size": 21.4, "mean_absolute_difference_in_changes_between_members_as_percent_of_their_mean_size": null}, "rev-vdW-DF2 against RPA+rSE": {"on_each_member's_sign": {"agree": 3, "disagree": 0}, "on_each_pair's_order": {"agree": 0, "disagree": 0, "too_close_to_tell": 3}, "mean_difference": -0.00333, "mean_absolute_difference_as_percent_of_the_mean_size": 1.0, "mean_absolute_difference_in_changes_between_members_as_percent_of_their_mean_size": null}, "RPBE-D3 against RPA+rSE": {"on_each_member's_sign": {"agree": 3, "disagree": 0}, "on_each_pair's_order": {"agree": 0, "disagree": 0, "too_close_to_tell": 3}, "mean_difference": -0.0767, "mean_absolute_difference_as_percent_of_the_mean_size": 22.3, "mean_absolute_difference_in_changes_between_members_as_percent_of_their_mean_size": null}, "HSE06-D3 against RPA+rSE": {"on_each_member's_sign": {"agree": 3, "disagree": 0}, "on_each_pair's_order": {"agree": 0, "disagree": 0, "too_close_to_tell": 3}, "mean_difference": -0.17, "mean_absolute_difference_as_percent_of_the_mean_size": 49.5, "mean_absolute_difference_in_changes_between_members_as_percent_of_their_mean_size": null}, "ωB97M-V against RPA+rSE": {"on_each_member's_sign": {"agree": 3, "disagree": 0}, "on_each_pair's_order": {"agree": 0, "disagree": 0, "too_close_to_tell": 3}, "mean_difference": -0.0967, "mean_absolute_difference_as_percent_of_the_mean_size": 28.2, "mean_absolute_difference_in_changes_between_members_as_percent_of_their_mean_size": null}}}]}